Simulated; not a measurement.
{"reaction": "WO(C2H5)F3 + Zn(C2H5)2 → WO(C2H5)2F2 + Zn(C2H5)F", "what": "Exchange of ligands in the gas: F on W changes places with C2H5 on the Zn of Zn(C2H5)2.", "about": "One reaction of two uncharged molecules in the gas. The first is a precursor for atomic layer or chemical vapour deposition, a fragment of one or the product of its earlier exchanges, and the other a co-reactant, etchant, by-product or radical that it may meet. Such reactions run where doses overlap, and are only analogues of those on a surface. The reaction was listed by rule, so the same pair may react faster in another way, and its molecules may never have been made. Each is taken as a monomer, though some, such as BH3 and many of Al's, dimerise. Formulas show which atoms are joined, and no multiple bonds.", "method": {"program": "PySCF 2.15.1, in Gaussian basis sets with density fitting. Elements beyond Kr have scalar-relativistic core potentials, and lighter ones no relativity.", "search": "The learned potential OrbMol-v2 searched each molecule's shapes, conformers and spins. It sought the path from random guesses with the bonds half made, and by drawing the free molecules together, and followed each saddle down on both sides. Isomers of one complex are taken to interconvert freely.", "structures": "The lowest few forms of each molecule and the lowest path's saddles were relaxed in ωB97X-D3(BJ), in def2-TZVP with def2-SVP on C and H. So were that path's intermediates, and the reactants' complex and the deepest one where the potential binds them by over 34 kJ/mol, in one whole spin. That functional also gave the harmonic vibrations (by finite differences), the dipoles, the Mayer bond orders and the Hirshfeld charges, whose free atoms are spherical, spin-restricted Hartree–Fock ones.", "energies": "Single points on those structures in def2-TZVPD, with no counterpoise correction. ωB97M-V is the main method, and each molecule has the spin that is lowest in it. Open shells are unrestricted, and so is a singlet saddle, pair's complex or molecule with a partly filled d shell, where ωB97X-D3(BJ) finds that lower. Those states were tested for stability only in that functional, from which the others start. The d⁰ molecules of Cr, Ru and Os were tested too, unless a doubt says otherwise, but are taken as open shells only where all four functionals prefer that by 8 kJ/mol or more, since exact exchange favours it. Other singlet molecules are restricted and untested. r²SCAN has no exact exchange, and usually puts barriers too low. Spin–orbit coupling is left out, but for the levels of free O, OH and halogen atoms, which are from separate first-order PBE0 runs in our DFT code.", "CCSD(T)": "On restricted Hartree–Fock orbitals with a frozen core, in def2-TZVPP, plus MP2's change on going to def2-QZVPP. It isn't extrapolated to a complete basis. Transition metals' outer s and p shells, and the d shells of Ga to Br and In to I, are correlated in these valence bases with no counterpoise correction, which overbinds their saddles and complexes (by up to 26 kJ/mol, or 39%, in a few tests in MP2).", "thermal_terms": "Ideal gases at 1 bar, of rigid rotors with unscaled harmonic vibrations, each in one conformer. The entropy of modes under about 100 cm⁻¹ is damped by Grimme's formula. All the methods share these terms.", "rates": "Transition-state theory from the free reactants over each saddle, with Eckart's tunnelling. That is in series with their meeting, as hard spheres 5 Å across, and with the products' parting, by detailed balance with such a meeting (or for a single product, with its falling apart at kT/h). They're forward rates, in the limit of high pressure, with any complex in a steady state. An error of 10 kJ/mol changes one eightfold at 300 °C. The shared entropies' error can be tenfold too, and isn't in the spread."}, "known_errors": ["Against measurements on small molecules, ωB97M-V missed three of our five marks. Its reaction enthalpies are off by 7 kJ/mol on average (8%) in 27 cases with no transition metal, which passed, and by 20 (24%) in 14 with one, which missed. Its 16 rates of abstraction are off threefold on average, which passed. Its 12 other rates are off twentyfold, and their changes between like cases by 106%, which missed. The worst are its only two of transition metals: Ti(NMe2)4 with NH3 is ten million times too slow, for no known reason, and Fe(CO)4 with H2, which changes spin, 20,000 times too fast. Its 20 activation energies are off by 7 kJ/mol (42%), which missed. In that order CCSD(T), which lacks that Ti case, is off by 6%, 16%, elevenfold, eightfold and 21%. Four more cases have no calculated rate. Nearly all the rates are of silanes and germanes, and none is of Mo, W, Ru, Rh or Ir, nor of an exchange between centres, a silylation, an addition to an oxo or a transfer of O.", "In 47 random cases with a rate, most of them small, a separate search from other random starts gave one over ten times higher in 1 (2%), by 300,000 times, and over ten times lower in 2.", "DFT refines only the potential's lowest saddle for a stage, unless that fails. "], "molecules": {"WO(C2H5)F3": {"spin": "singlet", "reacting_bonds": ["W–F 1.86 Å, order 1.00"], "charges_e": ["W +0.90"], "dipole_D": 2.52, "symmetry_number": 1}, "Zn(C2H5)2": {"spin": "singlet", "reacting_bonds": ["Zn–C 1.96 Å, order 0.97"], "charges_e": ["Zn +0.48"], "dipole_D": 0.13, "symmetry_number": 2}, "WO(C2H5)2F2": {"spin": "singlet", "reacting_bonds": ["W–C 2.13 Å, order 0.94"], "charges_e": ["W +0.82"], "dipole_D": 2.55, "symmetry_number": 2}, "Zn(C2H5)F": {"spin": "singlet", "reacting_bonds": ["Zn–F 1.76 Å, order 0.79"], "charges_e": ["Zn +0.56"], "dipole_D": 2.9, "symmetry_number": 1}}, "reaction_enthalpy_at_298_K_kJ_mol": {"ωB97M-V": 22.3, "PW6B95-D3(BJ)": 18.2, "PBE0-D3(BJ)": 20.0, "r²SCAN-D4": 24.9, "CCSD(T)": 26.0, "range": "7.8 kJ/mol, 35% of their mean size", "signs": "agree"}, "of_which_zero_point_kJ_mol": 1.4, "reaction_entropy_at_298_K_J_mol_K": -16.9, "ωB97M-V_reaction_free_energy_at_1_bar_kJ_mol": {"100 °C": 28.4, "200 °C": 29.8, "300 °C": 31.1, "400 °C": 32.4}, "paths": [{"whole_spin": "singlet", "tries": 232, "path": "The lowest found. A lower one may exist.", "stages": [{"saddle_between": "the reactants' complex and the products' complex, by descents on the potential, whose saddle is like this one", "imaginary_mode_cm-1": "53i", "enthalpy_over_the_free_reactants_at_298_K_kJ_mol": {"ωB97M-V": -5.0, "PW6B95-D3(BJ)": -9.6, "PBE0-D3(BJ)": -0.8, "r²SCAN-D4": -9.2, "range": "8.8 kJ/mol, of values near zero", "signs": "too near zero to tell"}, "of_which_zero_point_kJ_mol": 3.7, "entropy_at_298_K_J_mol_K": -197.3, "parting": ["W–F 1.93 Å, order 0.78", "Zn–C 1.99 Å, order 0.87"], "forming": ["W–C 3.03 Å, order 0.13", "Zn–F 2.42 Å, order 0.09"], "charge_on_the_first_reactants_atoms_e": 0.01, "structure_Å": "W 0.00 0.00 0.00; C -1.91 -0.74 0.41; H -2.23 -0.33 1.38; H -1.84 -1.83 0.50; C -2.84 -0.31 -0.73; H -2.89 0.79 -0.82; H -2.51 -0.71 -1.70; H -3.86 -0.67 -0.55; F -0.65 1.62 0.68; F 0.25 -1.50 -1.06; F 0.12 0.95 -1.67; O 0.90 -0.50 1.33; Zn 1.28 2.82 -0.66; C 2.65 1.48 -0.14; H 2.50 0.41 -0.38; H 3.42 1.76 -0.88; C 3.23 1.62 1.27; H 3.52 2.67 1.47; H 2.50 1.34 2.05; H 4.12 1.00 1.43; C 0.27 4.40 -1.20; H 0.75 4.84 -2.09; H 0.35 5.17 -0.41; C -1.21 4.12 -1.50; H -1.75 5.02 -1.83; H -1.33 3.36 -2.30; H -1.74 3.73 -0.62"}], "lowest_complexes_found": [{"what": "the products' complex", "enthalpy_over_the_free_reactants_at_298_K_kJ_mol": {"ωB97M-V": -72.5, "PW6B95-D3(BJ)": -75.4, "PBE0-D3(BJ)": -60.7, "r²SCAN-D4": -67.0, "range": "14.7 kJ/mol, 21% of their mean size", "signs": "agree"}, "entropy_at_298_K_J_mol_K": -183.1, "parting": ["W–F 2.14 Å, order 0.37", "Zn–C 3.11 Å, order 0.00"], "forming": ["W–C 2.14 Å, order 1.05", "Zn–F 1.96 Å, order 0.39"], "other_bonds_between_the_two": ["F–Zn 1.97 Å, order 0.36"], "charge_on_the_first_reactants_atoms_e": -0.28}, {"what": "the reactants' complex", "enthalpy_over_the_free_reactants_at_298_K_kJ_mol": {"ωB97M-V": -22.2, "PW6B95-D3(BJ)": -24.1, "PBE0-D3(BJ)": -15.8, "r²SCAN-D4": -20.7, "range": "8.3 kJ/mol, 40% of their mean size", "signs": "agree"}, "entropy_at_298_K_J_mol_K": -182.0, "parting": ["W–F 1.90 Å, order 0.84", "Zn–C 1.97 Å, order 0.89"], "forming": ["W–C 3.31 Å, order 0.10", "Zn–F 2.55 Å, order 0.06"], "charge_on_the_first_reactants_atoms_e": 0.04}]}], "rates": {"°C": [100, 200, 300, 400], "log10_rate_constant_cm3_per_molecule_and_s": {"ωB97M-V": [-16.1, -16.2, -16.2, -16.2], "PW6B95-D3(BJ)": [-15.5, -15.7, -15.8, -15.8], "PBE0-D3(BJ)": [-16.7, -16.6, -16.6, -16.5], "r²SCAN-D4": [-15.5, -15.7, -15.8, -15.8], "range": [1.2, 0.9, 0.8, 0.7]}, "ωB97M-V_log10_chance_per_collision": [-6.5, -6.6, -6.6, -6.7], "ωB97M-V_limited_at_300_°C_by": "a saddle", "ωB97M-V_tunnelling_factor_at_the_highest_saddle": [1.0, 1.0, 1.0, 1.0]}, "doubts": ["Some of these results are doubtful; see the notes after them."], "notes_on_the_results": {"doubts": ["Its highest saddle lies below the free reactants in electronic energy, where transition-state theory overstates the rate. No barrier was sought on the way into the complex before it."]}, "run_times": ["search over shapes, conformers and spins, with the learned potential OrbMol-v2, 4 runs (9 to 18 atoms): 17 to 78 s each on 4 vCPUs (AMD EPYC).", "ωB97X-D3(BJ) relaxations and vibrations, and single points in four functionals, in PySCF, 3 runs (12 to 18 atoms): 303 to 1,771 s each on 8 vCPUs (AMD EPYC).", "ωB97X-D3(BJ) relaxations and vibrations, and single points in four functionals, in PySCF (9 atoms): 162 s on 4 vCPUs (AMD EPYC).", "search for a reaction's path, with the learned potential OrbMol-v2, 2 runs (27 atoms): 1,129 to 1,569 s each on 16 vCPUs (AMD EPYC, Intel Xeon).", "ωB97X-D3(BJ) saddle search and vibrations, and single points in four functionals, in PySCF (27 atoms): 3,548 s on 16 vCPUs (AMD EPYC).", "ωB97X-D3(BJ) relaxation of a complex, its vibrations, and single points in four functionals, in PySCF, 2 runs (27 atoms): 3,757 to 7,597 s each on 16 vCPUs (AMD EPYC, Intel Xeon).", "CCSD(T) in a triple-zeta basis, and MP2 in that and a quadruple-zeta one, in PySCF, 2 runs (12 to 15 atoms): 1,568 to 1,882 s each on 16 vCPUs (AMD EPYC).", "CCSD(T) in a triple-zeta basis, and MP2 in that and a quadruple-zeta one, in PySCF (18 atoms): 11,212 s on 32 vCPUs (Intel Xeon).", "CCSD(T) in a triple-zeta basis, and MP2 in that and a quadruple-zeta one, in PySCF (9 atoms): 430 s on 8 vCPUs (AMD EPYC)."]}